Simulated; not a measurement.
{"series": "Thermal ALD from MoO2Br2 and (CH3)3CNH2", "what_changes": "the film or its face", "about": "These values are gathered from the members' own records, and the series may have further members that aren't given here. A pair of members is compared in the methods that have both. The methods disagree on it if two put it in opposite orders, each by more than any stated margin, and it's otherwise too close to tell if one is within that margin. Signs are counted likewise. A percentage is null where the mean size is within the margin. Agreement between methods doesn't show that they're right.", "quantities": [{"quantity": "the width of the film's window of self-limited growth up to 400 °C, in K (25 for each temperature in it)", "methods_and_checks": ["Our own mean-field simulations of thermal ALD on one face of the film, every 25 °C from 50 to 650 °C, with rate constants from plane-wave DFT: rev-vdW-DF2's structures and vibrations, and each functional's single points. Doses are 10 Pa of the precursor for 2 s and 100 Pa of each co-reactant for 10 s. optB88-vdW is close kin to rev-vdW-DF2, and RPBE has no dispersion, which can give a molecule a false barrier to landing. The model has only the film's own surface and buries free carbon only where a quantity says so, so it can miss the decomposition that ends a real window. It assumes that by-products never return, so that an uphill cycle can run, that a dose of Si or B limits itself, and that just one layer of a compound film can react in a cycle, and mixes freely. It also assumes that H and a co-reactant's own species don't crowd the precursor's, though in DFT's layers they do. Many windows rest on that, so a note gives rev-vdW-DF2's value with shared crowding where it differs. Each cycle has its own list of steps, whose choice can change a carbon-bearing precursor's growth hundreds of times, and decide whether there is any. A full layer can jam, since a step's products need their whole size in it, which can give a false lack of growth. Growth can be very sensitive to those sizes: making one residue 7% smaller cut one cycle's a hundredfold, and giving fragments that differ only in H their own sizes, in place of one, moved some onsets by over 200 K, in several functionals alike. Growth counts as the film's where it's near its composition, the precursor doesn't go on depositing with its residues, and no one foreign solid stays favoured, with over one atom a nm² of its foreign elements on the face, through all the doses (in unlimited growth, the precursor's) of the last cycle, or of most of the last ones where they swing. One usually is after some dose, so a real film may be impure. Growth doesn't count as self-limited where a longer dose of the precursor, or of a co-reactant with Al or Zn, was found to raise the deposit steeply, to several layers. All four functionals put every checked deposition from a halide, a carbonyl or RuO4 too far uphill, by about half of its enthalpy's mean size, so a lack of growth, or etching, may be false even where they agree. This model missed our pass mark against published processes (70% of each outcome right, and temperatures within 50 K, better than guessing their median and 75% in order). So did an earlier version, whose cases guided its changes. It ran at its own doses, on flat faces, and is fitted to no case, but wasn't built blind to any. Growth counted, self-limited or not, at any temperature that the paper tried, unless one foreign solid stayed favoured. The figures are rev-vdW-DF2's. Its new cases are too few for a pass. Of 6 processes that grew the metal, it grew it in 3, but all of those are just old cases with one more dose. In 6 that grew an oxide or a nitride, it grew no metal, but nothing else either. For 7 precursors, its temperatures of decomposition were a mean 219 K from the published ones (42% of the absolute temperature; +162 K with its sign), or 120 K (23%; +40 K) if their carbon can become graphite, against 85 K for guessing their median. Many of the published ones are only upper bounds, and one is disputed. On the old cases, which are no test of the changes, it grew the metal in 19 of the 24 that did (RPBE in 4, and rev-vdW-DF2 in 2 if every adsorbate crowds every other), and wrongly in 3 of the 11 that didn't. It was off by 78 K (16%; +58 K) in 18 lowest reported temperatures of growth, against 47 K for guessing, and by 267 K (50%; +255 K) in 8 of decomposition, or 126 K (24%; +37 K) with graphite, against 86 K. Temperatures outside 50 to 650 °C count as those ends, and without graphite 9 of the 15 precursors didn't decompose below 650 °C. Most of the processes that grew the metal burn the ligands of Ru, Rh or Ir, and none confirms the model's growth from a chloride, or of a silicide or an aluminide. The model also missed our pass mark on published processes for Co, Cu, Ni, Pt, W and four nitrides, with no silicide or aluminide among them. They were listed beforehand, but the model was then changed after runs on closely related cycles, and a few weren't calculated. In rev-vdW-DF2 it grew the metal in 13 of 15 that did (7 if every adsorbate crowds every other, and 4 in RPBE), though two of those were only a Cu precursor's own decomposition. The count stayed at 13 until more of nitrogen's steps were added, which made it 14, but that came after these results had been seen, so the gain is no test. It grew the metal in just 2 of 12 more that had been set aside as poorer tests. It grew a conducting nitride in 2 of 10 that did, and only from 450 °C. Of 28 that gave an oxide, another nitride or nothing, it wrongly grew the conductor in 11 (4 with that crowding), and nothing in 14. With O₂ or O₃ as the only co-reactant, all 12 processes of Co, Cu, Ni and W really gave oxides, but it gave the metal in 7. It was off by a mean 122 K (23% of the absolute temperature; +89 K with its sign) in 11 lowest reported temperatures of growth, most of all on the nitrides, against 79 K for guessing their median. In 11 temperatures of decomposition, many only bounds and none on Cu or Ni, it was off by 264 K (51%; +264 K), or 135 K (26%; +84 K) with graphite, against 66 K. Those figures count as 650 °C the 2 that didn't grow below that, and the 7 that didn't decompose (1 with graphite)."], "members": [{"member": "Mo(110)", "note": "Near or below the simulated amounts of O*, DFT's layers rebuild the face or react, so their saturation is unsure, and a real face may go on reacting.", "rev-vdW-DF2": 0.0, "r²SCAN+rVV10": 0.0, "optB88-vdW": 0.0, "RPBE": 0.0}, {"member": "β-Mo₂N(001)", "note": "On a nitride the model has only some of the states through which a real cycle may run, and the metal has to lose its halogens and organic ligands before it joins the film. That can decide the outcome, so a lack of growth may be false. In rev-vdW-DF2 a deposit of another composition grows at 525 to 575 °C, which doesn't count as the film. At 525 °C the solids gain 1.1 N for each Mo. MoO2Br or MoOBr2 leaves as fast as its vapour pressure in the model allows at 475 °C in rev-vdW-DF2; 375 and 500 to 575 °C in r²SCAN+rVV10; 500 to 525 °C in optB88-vdW. That rate is an upper bound, and the pressure can be several powers of ten off, so any etching, onset or end of growth there is unsure.", "rev-vdW-DF2": 0.0, "r²SCAN+rVV10": 0.0, "optB88-vdW": 0.0, "RPBE": 0.0}], "agreement": {"margin": 25.0, "all methods but RPBE": {"on_each_member's_sign": {"agree": 0, "disagree": 0, "too_close_to_tell": 2}, "on_each_pair's_order": {"agree": 0, "disagree": 0, "too_close_to_tell": 1}}, "all methods": {"on_each_member's_sign": {"agree": 0, "disagree": 0, "too_close_to_tell": 2}, "on_each_pair's_order": {"agree": 0, "disagree": 0, "too_close_to_tell": 1}}, "r²SCAN+rVV10 against rev-vdW-DF2": {"on_each_member's_sign": {"agree": 0, "disagree": 0, "too_close_to_tell": 2}, "on_each_pair's_order": {"agree": 0, "disagree": 0, "too_close_to_tell": 1}, "mean_difference": 0.0, "mean_absolute_difference_as_percent_of_the_mean_size": null, "mean_absolute_difference_in_changes_between_members_as_percent_of_their_mean_size": null}, "optB88-vdW against rev-vdW-DF2": {"on_each_member's_sign": {"agree": 0, "disagree": 0, "too_close_to_tell": 2}, "on_each_pair's_order": {"agree": 0, "disagree": 0, "too_close_to_tell": 1}, "mean_difference": 0.0, "mean_absolute_difference_as_percent_of_the_mean_size": null, "mean_absolute_difference_in_changes_between_members_as_percent_of_their_mean_size": null}, "RPBE against rev-vdW-DF2": {"on_each_member's_sign": {"agree": 0, "disagree": 0, "too_close_to_tell": 2}, "on_each_pair's_order": {"agree": 0, "disagree": 0, "too_close_to_tell": 1}, "mean_difference": 0.0, "mean_absolute_difference_as_percent_of_the_mean_size": null, "mean_absolute_difference_in_changes_between_members_as_percent_of_their_mean_size": null}}}]}